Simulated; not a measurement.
{"material": "amorphous Al₅₃Si₄₂Ti₅ oxide", "family": "silicate, aluminate and oxynitride glasses", "design": {"Al": 53, "Mg": 0, "Sr": 0, "La": 0, "Y": 0, "Sc": 0, "Ta": 0, "Ti": 5, "nitrogen": 0}, "nominal_atomic_percent": {"Al": 19.38, "Si": 15.36, "Ti": 1.83, "O": 63.44}, "method": "One small cell of this glass, which a learned potential quenched from the melt. r²SCAN in the DFT code relaxed the atoms without spin, in a cell whose volume the potential had set, and HSE06 was run on the result. A gap lies between a cell's highest filled and lowest empty levels at Γ, so tail and defect states count. The formation energy is from the elements' crystals and O₂ and N₂ molecules, with no correction. The quench is many orders of magnitude faster than any real melt's, and the glass has no hydrogen or pores, so a deposited film may be denser or lighter. This composition may crystallise or unmix when it is really melted.", "check_against_measurements": "None of these values has been checked against measurements.", "atoms_in_the_cell": {"Al": 16, "O": 52, "Si": 12, "Ti": 2}, "shows_crystalline_order": false, "formation_energy_ev_per_atom": -3.023, "r2scan_gap_ev": 3.552, "hse06_gap_ev": 4.958, "relaxation": {"converged": true, "steps": 6, "energy_change_ev": -0.094, "largest_force_left_ev_per_angstrom": 0.053}, "structure_from_the_learned_potential": {"cubic_cell_side_angstrom": 10.285, "positions_angstrom": {"Al": [[2.847, 1.836, 1.242], [8.951, 6.353, 7.207], [9.436, 4.148, 4.82], [3.488, 5.816, 8.458], [6.025, 2.862, 0.411], [10.182, 2.842, 0.109], [10.231, 9.39, 5.63], [3.659, 0.808, 7.069], [4.126, 8.606, 8.243], [7.498, 0.084, 1.23], [4.767, 0.399, 0.047], [7.854, 6.974, 4.671], [7.788, 9.146, 6.635], [8.955, 3.33, 7.916], [1.72, 0.994, 4.142], [8.911, 1.335, 6.032]], "O": [[6.073, 1.551, 9.468], [4.529, 6.073, 7.048], [0.723, 4.26, 4.105], [6.147, 4.333, 9.798], [0.678, 9.287, 1.303], [1.319, 8.671, 6.401], [2.521, 4.932, 2.225], [9.981, 1.095, 0.08], [8.601, 3.675, 9.917], [8.853, 8.333, 5.212], [5.398, 7.724, 9.014], [2.636, 4.349, 8.173], [0.595, 9.038, 9.018], [2.043, 2.274, 2.821], [4.826, 6.217, 2.128], [8.389, 3.281, 3.719], [7.412, 0.323, 5.456], [6.077, 9.612, 0.523], [7.834, 1.982, 7.566], [5.38, 5.289, 4.557], [8.024, 7.748, 7.763], [5.212, 9.703, 4.077], [7.311, 1.96, 1.445], [7.711, 6.487, 10.066], [0.29, 3.184, 8.618], [4.546, 2.036, 0.966], [8.829, 5.706, 5.505], [3.11, 0.033, 1.159], [0.223, 3.71, 1.561], [7.589, 10.011, 2.912], [6.419, 7.425, 5.625], [9.31, 10.145, 6.933], [6.23, 4.029, 2.328], [2.351, 1.764, 7.674], [7.307, 6.368, 3.151], [9.453, 3.039, 6.184], [2.699, 7.625, 1.71], [2.166, 9.611, 3.439], [3.914, 10.222, 8.882], [6.184, 1.821, 3.777], [8.149, 4.956, 7.96], [0.089, 0.703, 4.782], [1.991, 2.594, 10.214], [5.229, 1.583, 6.974], [2.689, 7.53, 8.329], [0.265, 6.665, 7.765], [3.831, 7.392, 4.832], [2.985, 0.773, 5.315], [6.775, 9.859, 7.954], [8.553, 9.33, 0.169], [4.115, 9.306, 6.643], [3.506, 5.828, 10.192]], "Si": [[6.441, 1.187, 7.926], [3.361, 6.13, 1.444], [6.586, 0.257, 4.039], [1.334, 3.905, 2.681], [7.6, 4.958, 9.569], [1.159, 7.987, 7.884], [7.134, 2.771, 2.907], [1.944, 2.988, 8.579], [10.137, 9.785, 10.261], [2.177, 9.127, 1.85], [5.015, 6.531, 5.598], [5.942, 5.524, 3.032]], "Ti": [[7.056, 8.164, 9.42], [3.667, 9.211, 4.859]]}}, "structure_relaxed_by_dft": {"cubic_cell_side_angstrom": 10.285, "positions_angstrom": {"Al": [[2.829, 1.832, 1.225], [8.952, 6.357, 7.2], [9.437, 4.147, 4.818], [3.473, 5.813, 8.451], [6.02, 2.839, 0.41], [10.211, 2.856, 0.104], [10.238, 9.406, 5.642], [3.657, 0.855, 7.033], [4.124, 8.631, 8.215], [7.477, 0.063, 1.23], [4.762, 0.376, 0.056], [7.88, 6.98, 4.646], [7.79, 9.132, 6.64], [8.942, 3.328, 7.925], [1.717, 1.008, 4.146], [8.903, 1.332, 6.052]], "O": [[6.1, 1.511, 9.495], [4.567, 6.068, 7.072], [0.733, 4.237, 4.114], [6.137, 4.315, 9.798], [0.656, 9.264, 1.313], [1.324, 8.694, 6.409], [2.506, 4.94, 2.218], [10.03, 1.104, 0.091], [8.594, 3.671, 9.916], [8.875, 8.327, 5.226], [5.401, 7.734, 8.993], [2.617, 4.361, 8.139], [0.588, 9.041, 9.016], [2.022, 2.276, 2.797], [4.83, 6.207, 2.13], [8.387, 3.28, 3.719], [7.422, 0.311, 5.451], [6.06, 9.564, 0.538], [7.84, 1.962, 7.588], [5.394, 5.287, 4.564], [8.03, 7.748, 7.781], [5.227, 9.686, 4.072], [7.304, 1.953, 1.457], [7.661, 6.488, 10.065], [0.287, 3.194, 8.611], [4.532, 2.014, 0.954], [8.838, 5.705, 5.497], [3.08, 0.028, 1.144], [0.203, 3.733, 1.564], [7.59, 10.016, 2.917], [6.456, 7.415, 5.635], [9.307, 10.14, 6.943], [6.23, 4.022, 2.326], [2.331, 1.766, 7.669], [7.323, 6.345, 3.139], [9.448, 3.038, 6.187], [2.708, 7.627, 1.715], [2.157, 9.616, 3.441], [3.919, 10.226, 8.883], [6.175, 1.823, 3.786], [8.141, 4.961, 7.96], [0.095, 0.708, 4.798], [1.995, 2.627, 10.205], [5.236, 1.606, 7.003], [2.692, 7.538, 8.313], [0.264, 6.669, 7.758], [3.87, 7.405, 4.882], [2.989, 0.784, 5.297], [6.753, 9.842, 7.944], [8.548, 9.361, 0.152], [4.117, 9.353, 6.621], [3.506, 5.829, 10.192]], "Si": [[6.44, 1.174, 7.942], [3.363, 6.13, 1.447], [6.587, 0.272, 4.047], [1.324, 3.916, 2.674], [7.589, 4.948, 9.567], [1.157, 7.996, 7.879], [7.131, 2.776, 2.911], [1.94, 2.999, 8.563], [10.138, 9.787, 10.262], [2.166, 9.127, 1.854], [5.05, 6.517, 5.616], [5.947, 5.513, 3.037]], "Ti": [[7.044, 8.159, 9.42], [3.678, 9.206, 4.843]]}}, "run_times": ["a learned potential's quench at 7 K/ps in LAMMPS, 4 melts to a run, 4 runs (402 atoms): 3,069 to 3,601 s each on 4 vCPUs (Intel Xeon).", "a learned potential's quench of 6 small cells in LAMMPS (82 atoms): 370 s on 4 vCPUs (AMD EPYC).", "r²SCAN relaxation, 6 runs (82 atoms): 22 to 53 s each on 16 vCPUs (AMD EPYC).", "r²SCAN single point, 6 runs (82 atoms): 7 to 11 s each on 16 vCPUs (AMD EPYC, Intel Xeon).", "HSE06 single point, 6 runs (82 atoms): 18 to 30 s each on 16 vCPUs (AMD EPYC, Intel Xeon)."]}